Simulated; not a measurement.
{"what": "Reduction of Sn(IV) with 1 × chloride, at a net charge of 0, to Sn(II), with no proton", "ligand": {"name": "chloride", "as_a_neutral_molecule": "HCl", "SMILES_without_its_movable_protons,_and_with_its_donors_numbered": "[Cl-:1]"}, "about": "An equilibrium in water at 25 °C and infinite dilution, of the sort that decides what wet etches, cleans and polishes dissolve and keep in solution. A complex here has one central atom, and is given in its lowest form found, with whatever number of bound waters that has. Ions and ligands are crossed to fill series, so many of these species would really precipitate, polymerise or react further, or form too slowly to be seen, and none of that is considered.", "series": ["Reduction of M(IV) with 1 × chloride, at a net charge of 0, to M(II), with no proton", "Reduction of Sn(IV) with 1 × L, at a net charge of 0, to Sn(II), with no proton", "Reduction of Sn(IV) with n × chloride, at a net charge of 0, to Sn(II), with no proton", "Reduction of Sn(IV) with 1 × chloride, at a net charge of q, to Sn(II), with no proton"], "method": "The learned potential OrbMol-v2, with a cheap continuum and corrections from DFT, searched the number of bound waters, the donors, the protons' places, the shape and the conformation. The lowest forms were then relaxed in B3LYP-D4 by PySCF, in C-PCM water with SMD's radii, with def2-SVP on H to F, def2-TZVP on heavier atoms (less the main groups' f functions), and diffuse functions on N, chalcogens and halogens.", "no_result": "No stable form of Sn(II) with 1 × chloride, at a net charge of −2, was found. As DFT relaxed it: in 7 attempts, a ligand came off the centre. That doesn't show that there is none.", "run_times": ["a search by a learned potential (OrbMol-v2, with a cheap continuum), with single points by B3LYP-D4 in C-PCM water in PySCF, 3 runs (3 to 17 atoms): 18 to 113 s each on 8 vCPUs (AMD EPYC, Intel Xeon).", "relaxation of the likeliest forms by B3LYP-D4 in C-PCM water, in PySCF, 2 runs (11 to 14 atoms): 56 to 332 s each on 8 vCPUs (AMD EPYC).", "a search by a learned potential (OrbMol-v2, with a cheap continuum), with single points and forces by B3LYP-D4 in C-PCM water in PySCF, 2 runs (11 to 14 atoms): 99 to 113 s each on 8 vCPUs (AMD EPYC).", "relaxation of the likeliest forms by B3LYP-D4 in C-PCM water, in PySCF, 2 runs (3 to 8 atoms): 17 to 139 s each on 4 vCPUs (AMD EPYC).", "vibrations by B3LYP-D4 in C-PCM water, in PySCF, 3 runs (2 to 11 atoms): 5 to 323 s each on 4 vCPUs (AMD EPYC, Intel Xeon).", "def2-TZVPD single points in PySCF, in four functionals in SMD water, and in ωB97M-V also in C-PCM and a vacuum, 6 runs (2 to 14 atoms): 5 to 237 s each on 4 vCPUs (AMD EPYC).", "vibrations by B3LYP-D4 in C-PCM water, in PySCF (14 atoms): 145 s on 16 vCPUs (AMD EPYC).", "a search of outer waters by a learned potential (OrbMol-v2, with a cheap continuum) (50 atoms): 475 s on 32 vCPUs (Intel Xeon).", "relaxation with outer waters by B3LYP-D4 in C-PCM water, in PySCF (50 atoms): 697 s on 16 vCPUs (AMD EPYC).", "vibrations with outer waters by B3LYP-D4 in C-PCM water, in PySCF, 2 runs (50 atoms): 1,411 to 1,699 s each on 32 vCPUs (AMD EPYC).", "def2-TZVPD single points in PySCF, in three functionals in SMD water (50 atoms): 1,058 s on 16 vCPUs (AMD EPYC).", "relaxation by B3LYP-D4 in C-PCM water, in PySCF (2 atoms): 17 s on 4 vCPUs (AMD EPYC)."]}